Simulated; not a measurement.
{"formula": "RaCe2EuO6", "space_group": "Pmc2_1", "property": "orbital make-up of the electronic states", "method": {"name": "r²SCAN, with Löwdin's projections of the states", "program": "our DFT code", "known_error": "In our tests on 61 crystals, our DFT code and VASP agreed within 0.05 eV on a centre and 1 point on a share nine times in ten, but another choice of orbitals often changes a share by 10 to 60% of itself, and typically moves a centre by 0.1 eV, or by 0.3 for an early metal's d and 0.7 for a metal's p."}, "notes": ["Our DFT code projects the states on free atoms' orbitals, made orthogonal by Löwdin's method, and our own script averages over energy, so counts and shares are approximate.", "A shell's centre is the mean energy of the middle 80% of its filled states, over all its element's atoms, and its marks are the means around their 10% and 90% points. Its count includes its share of the bonds, so a formally empty shell has one too.", "What a shell has below the lowest energy that is counted, as in the 2s bands of N, O and F, is left out, so its count can be short.", "Energies are from the Fermi level, and states are counted down to −12 eV. A shell may have gaps between its marks, so its centre is a mean and needn't be a level. Weight in a distant band can pull a mark far out, and the centre too.", "Densities of states are of both spins, and are converged to about 5%, except beside narrow peaks and in dips. Those at the Fermi level are averaged over about 0.1 eV, so beside a steep edge they take in its tail.", "Most metals' empty p shells aren't projected on, so their neighbours' counts and shares take in part of that weight.", "The empty d shell of Ra is projected on for the shares, and not for the counts.", "The d shells of Ra, Ce and Eu are wide enough to take in part of the neighbours' states, so their weight in the filled states and at the Fermi level can be too high.", "These states are calculated without spin–orbit coupling, which would split Ce 4f and Eu 4f.", "The remaining notes are on the crystal's structure and ground state.", "Rough estimates, from structures that learned potentials relaxed, put some other structures of this formula higher, and DFT didn't calculate them.", "Nearly all the compounds of Ra from which the hull is built are copies of like elements' compounds, so a missing competing phase is likelier than usual.", "r²SCAN leaves the 4f electron of trivalent Ce at the Fermi level, which can make an insulator a metal. A partly filled 4f shell has several states in r²SCAN, and a calculation can end in one that is up to 0.1 eV per atom above the lowest. r²SCAN can make the volume of a compound of divalent Eu 5% too small.", "The ground state's two gaps alone don't show whether spin–orbit coupling has inverted the bands.", "r²SCAN can choose the wrong magnetic order in a metal."], "caution": "The crystal's structure or ground state is in some doubt; see the notes after the results.", "structure": {"cell": {"a": 8.827, "b": 6.076, "c": 6.215}, "sites": [["Ra", "2a", 0, 0.2437, 0], ["Ce", "4c", 0.2624, 0.2459, 0.4697], ["Eu", "2b", 0.5, 0.2593, 0.9164], ["O", "2a", 0, 0.3043, 0.4618], ["O", "2b", 0.5, 0.1277, 0.5251], ["O", "4c", 0.2298, 0.0642, 0.7855], ["O", "4c", 0.323, 0.4551, 0.1754]], "relaxed_in": "r²SCAN", "starting_structure": "a guess, made by putting other elements into another crystal's structure, with its cell estimated from like compounds, by learned potentials and a fit to DFT's volumes"}, "values": {"filled_shells": {"Ce 5d": {"electrons_per_atom": 1.5, "centre_eV": -4.65, "lower_mark_eV": -5.9, "upper_mark_eV": -3.6}, "Ce 4f": {"electrons_per_atom": 0.9, "centre_eV": -3.12, "lower_mark_eV": -4.3, "upper_mark_eV": -0.7}, "Eu 5d": {"electrons_per_atom": 0.9, "centre_eV": -4.19, "lower_mark_eV": -5.2, "upper_mark_eV": -3.2}, "Eu 4f": {"electrons_per_atom": 6.7, "centre_eV": -0.32, "lower_mark_eV": -0.5, "upper_mark_eV": -0.1}, "O 2p": {"electrons_per_atom": 4.8, "centre_eV": -3.83, "lower_mark_eV": -5.1, "upper_mark_eV": -2.9}}, "states_at_the_fermi_level_per_eV_per_atom": 1.09, "mean_states_per_eV_per_atom_in_ranges_from_the_fermi_level": {"−1.5 to 0 eV": 0.46, "−0.3 to 0 eV": 1.22, "0 to 0.3 eV": 0.68, "0 to 1.5 eV": 1.87}, "shares_at_the_fermi_level_percent": {"Ce 4f": 65, "Eu 4f": 33}, "states_at_the_fermi_level_per_eV_per_atom_of_its_element": {"Ra 6d": 0.022, "Ce 5d": 0.014, "Ce 4f": 3.56, "Eu 5d": 0.036, "Eu 4f": 3.63, "O 2p": 0.009}}, "ground_state": {"method": "r²SCAN", "program": "our DFT code", "energy_above_hull_meV_per_atom": 47, "magnetic_order": "ferromagnetic", "kind_of_order_is_decided_in_this_method": false}, "notes_on_the_results": {"notes": ["Within 1.5 eV of the Fermi level the density of states, per eV and atom and averaged over about 0.1 eV, is highest (5.23) at +0.55 eV. It stays above half of that from +0.43 to +0.83 eV. Unaveraged, it is under 0.002, as in a gap or a very light band, from about −2.52 to −0.53 eV.", "The remaining notes are on the crystal's structure and ground state.", "The magnetic order is undecided, since the lowest states are too close to rank with confidence.", "r²SCAN puts europium's filled 4f states too high, which often closes a gap, and then makes its magnetic order unreliable. In that functional the crystal's electrons nearly fill whole bands, so the real one may well be a semiconductor."]}, "run_times": {"this_property": ["Our DFT code, r²SCAN single point with density of states, 2 runs (20 atoms, 144 k-points, 968-point k-mesh for the density of states, spin-polarised): 9.8 to 22 min each on 16 vCPUs.", "Of these, the runs added for the analysis of the shells (methods run: r²SCAN) used 2.6 vCPU-hours.", "Of these, the runs added for the analysis of the Fermi level (methods run: r²SCAN) used 5.9 vCPU-hours.", "A calculation may also rest on runs that weren't added for it."]}}